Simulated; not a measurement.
{"formula": "Ra2GdNbO6", "space_group": "Fm-3m", "property": "band gap", "method": {"name": "HSE06, without phonons or spin–orbit coupling, but for the values that name the coupling", "program": "dft", "known_error": "In our tests on 35 oxides of early transition metals to which it gave over 4 eV, HSE06's gap was always wider than the measured one, mostly an edge of absorption, by 1.0 eV on average."}, "notes": ["The least direct gap is taken within one spin.", "That is with the moments along c, and is only an estimate, since a magnet's band edges may be other states in the two methods.", "The remaining notes are on the crystal's structure and ground state.", "Nearly all the compounds of Ra from which the hull is built are copies of like elements' compounds, so a missing competing phase is likelier than usual.", "r²SCAN can choose the wrong magnetic order, or give one to a crystal that really has none."], "caution": "The crystal's structure or ground state is in some doubt; see the notes after the results.", "values": {"band_gap_eV": 4.41, "gap_type": "indirect, but nearly direct", "valence_top_at": "Γ", "conduction_bottom_at": "X", "least_direct_gap_eV": 4.43, "least_direct_gap_at": "X", "band_gap_with_spin_orbit_eV": 4.35}, "structure": {"cell": {"a": 8.597}, "sites": [["Ra", "8c", 0.25, 0.25, 0.25], ["Gd", "4a", 0, 0, 0], ["Nb", "4b", 0.5, 0.5, 0.5], ["O", "24e", 0.2667, 0, 0]], "relaxed_in": "r²SCAN", "starting_structure": "a guess, made by putting other elements into another crystal's structure, with its cell estimated from like compounds, by learned potentials and a fit to DFT's volumes"}, "ground_state": {"method": "r²SCAN", "program": "dft", "energy_above_hull_meV_per_atom": 0, "band_gap_eV": 3.33, "band_gap_with_spin_orbit_eV": 3.27, "magnetic_order": "ferromagnetic", "kind_of_order_is_decided_in_this_method": false}, "notes_on_the_results": {"notes": ["Both edges belong to the majority spin.", "The gap with spin–orbit coupling is HSE06's, less the 0.06 eV that the coupling takes from the gap in r²SCAN on this structure.", "The remaining notes are on the crystal's structure and ground state.", "The magnetic order is undecided, since the lowest states are too close to rank with confidence.", "The gap depends on the order: in r²SCAN and on the same k-points, another state, with opposed spins and no net moment, has a gap that is 0.11 eV wider."]}, "run_times": {"this_property": ["HSE06 single point with band energies (10 atoms, 3×3×3 k-mesh, bands at 6 k-points, spin-polarised): 23 s on 16 vCPUs (Intel Xeon)."]}}